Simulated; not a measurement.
{"series": "Wet etching by OH⁻, with 4 further water molecules: Si–OSiH₃, with F or OSiH₃ on the centre", "what_changes": "the number of OSiH₃ groups on the centre", "about": "These values are gathered from the members' own records, and the series may have further members that aren't given here. A pair of members is compared in the methods that have both. The methods disagree on it if two put it in opposite orders, each by more than any stated margin, and it's otherwise too close to tell if one is within that margin. Signs are counted likewise. A percentage is null where the mean size is within the margin. Agreement between methods doesn't show that they're right.", "quantities": [{"quantity": "the free-energy barrier at 25 °C, in kJ/mol, as the largest rise from the separate reactants, their complex or an intermediate", "methods_and_checks": ["Each cluster is a free molecule, whose name gives the bond that breaks after a dash, or as atoms 1 and 2 of its SMILES, and one step's rate isn't a film's etch rate. The functionals' values are def2-TZVPD single points by PySCF 2.15.1, in SMD water unless another continuum is named, on B3LYP-D4's structures, which a learned potential proposed, and with B3LYP-D4's vibrations. Any CCSD(T) is Psi4 1.11's DLPNO, with MP2's correction to the basis limit and ωB97M-V's solvation. The separate reactants are the cluster alone, and the etchant with its waters, each at 1 mol/L but for water, which is pure. Every method's barrier is along the path whose top is the lowest found by ωB97M-V, though it may start from a minimum beside that path, and every method's highest free energy is on that same path, which needn't be the lowest by the other methods. These calculations missed their check against measurements. ωB97M-V's barriers are 13 kJ/mol (17%) off on average for molecules in water, and order 49 of 53 clearly different pairs rightly, but its differences are about as far off as the measured ones are large. Against films' etch rates it's 27 kJ/mol (30%) off for Si, Ge and their compounds, and 44 (54%) too low for metals' oxides. It orders only 24 of 35 clear pairs of films rightly, and wrongly makes nitride faster than silica in dilute HF, and Ge slower than Si in H₂O₂.", "Water's own path also runs in such a bath, so a barrier above water's doesn't mean that this etchant slows the step."], "members": [{"member": "SiF₃–OSiH₃", "note": "Associative.", "ωB97M-V": 65.8, "PBE0-D3(BJ)": 64.0, "r²SCAN-D4": 55.8, "LC-ωPBE-D3(BJ)": 62.3, "CCSD(T)": 77.1, "ωB97M-V in C-PCM": 66.4}, {"member": "Si(OSiH₃)F₂–OSiH₃", "note": "Associative.", "ωB97M-V": 67.5, "PBE0-D3(BJ)": 59.2, "r²SCAN-D4": 57.1, "LC-ωPBE-D3(BJ)": 67.2, "ωB97M-V in C-PCM": 65.5}], "agreement": {"margin": 4.0, "all methods": {"on_each_member's_sign": {"agree": 2, "disagree": 0}, "on_each_pair's_order": {"agree": 0, "disagree": 1}}, "PBE0-D3(BJ) against ωB97M-V": {"on_each_member's_sign": {"agree": 2, "disagree": 0}, "on_each_pair's_order": {"agree": 0, "disagree": 0, "too_close_to_tell": 1}, "mean_difference": -5.05, "mean_absolute_difference_as_percent_of_the_mean_size": 7.6, "mean_absolute_difference_in_changes_between_members_as_percent_of_their_mean_size": null}, "r²SCAN-D4 against ωB97M-V": {"on_each_member's_sign": {"agree": 2, "disagree": 0}, "on_each_pair's_order": {"agree": 0, "disagree": 0, "too_close_to_tell": 1}, "mean_difference": -10.2, "mean_absolute_difference_as_percent_of_the_mean_size": 15.3, "mean_absolute_difference_in_changes_between_members_as_percent_of_their_mean_size": null}, "LC-ωPBE-D3(BJ) against ωB97M-V": {"on_each_member's_sign": {"agree": 2, "disagree": 0}, "on_each_pair's_order": {"agree": 0, "disagree": 0, "too_close_to_tell": 1}, "mean_difference": -1.9, "mean_absolute_difference_as_percent_of_the_mean_size": 2.9, "mean_absolute_difference_in_changes_between_members_as_percent_of_their_mean_size": null}, "ωB97M-V in C-PCM against ωB97M-V": {"on_each_member's_sign": {"agree": 2, "disagree": 0}, "on_each_pair's_order": {"agree": 0, "disagree": 0, "too_close_to_tell": 1}, "mean_difference": -0.7, "mean_absolute_difference_as_percent_of_the_mean_size": 2.0, "mean_absolute_difference_in_changes_between_members_as_percent_of_their_mean_size": null}}}, {"quantity": "the path's highest free energy above the separate reactants at 25 °C, in kJ/mol", "methods_and_checks": ["Each cluster is a free molecule, whose name gives the bond that breaks after a dash, or as atoms 1 and 2 of its SMILES, and one step's rate isn't a film's etch rate. The functionals' values are def2-TZVPD single points by PySCF 2.15.1, in SMD water unless another continuum is named, on B3LYP-D4's structures, which a learned potential proposed, and with B3LYP-D4's vibrations. Any CCSD(T) is Psi4 1.11's DLPNO, with MP2's correction to the basis limit and ωB97M-V's solvation. The separate reactants are the cluster alone, and the etchant with its waters, each at 1 mol/L but for water, which is pure. Every method's barrier is along the path whose top is the lowest found by ωB97M-V, though it may start from a minimum beside that path, and every method's highest free energy is on that same path, which needn't be the lowest by the other methods. These calculations missed their check against measurements. ωB97M-V's barriers are 13 kJ/mol (17%) off on average for molecules in water, and order 49 of 53 clearly different pairs rightly, but its differences are about as far off as the measured ones are large. Against films' etch rates it's 27 kJ/mol (30%) off for Si, Ge and their compounds, and 44 (54%) too low for metals' oxides. It orders only 24 of 35 clear pairs of films rightly, and wrongly makes nitride faster than silica in dilute HF, and Ge slower than Si in H₂O₂.", "Water's own path also runs in such a bath, so a barrier above water's doesn't mean that this etchant slows the step."], "members": [{"member": "SiF₃–OSiH₃", "ωB97M-V": 36.6, "PBE0-D3(BJ)": 40.6, "r²SCAN-D4": 33.6, "LC-ωPBE-D3(BJ)": 41.7, "CCSD(T)": 44.3, "ωB97M-V in C-PCM": 37.0}, {"member": "Si(OSiH₃)F₂–OSiH₃", "ωB97M-V": 39.3, "PBE0-D3(BJ)": 42.0, "r²SCAN-D4": 34.2, "LC-ωPBE-D3(BJ)": 44.5, "ωB97M-V in C-PCM": 36.2}], "agreement": {"margin": 4.0, "all methods": {"on_each_member's_sign": {"agree": 2, "disagree": 0}, "on_each_pair's_order": {"agree": 0, "disagree": 0, "too_close_to_tell": 1}}, "PBE0-D3(BJ) against ωB97M-V": {"on_each_member's_sign": {"agree": 2, "disagree": 0}, "on_each_pair's_order": {"agree": 0, "disagree": 0, "too_close_to_tell": 1}, "mean_difference": 3.35, "mean_absolute_difference_as_percent_of_the_mean_size": 8.8, "mean_absolute_difference_in_changes_between_members_as_percent_of_their_mean_size": null}, "r²SCAN-D4 against ωB97M-V": {"on_each_member's_sign": {"agree": 2, "disagree": 0}, "on_each_pair's_order": {"agree": 0, "disagree": 0, "too_close_to_tell": 1}, "mean_difference": -4.05, "mean_absolute_difference_as_percent_of_the_mean_size": 10.7, "mean_absolute_difference_in_changes_between_members_as_percent_of_their_mean_size": null}, "LC-ωPBE-D3(BJ) against ωB97M-V": {"on_each_member's_sign": {"agree": 2, "disagree": 0}, "on_each_pair's_order": {"agree": 0, "disagree": 0, "too_close_to_tell": 1}, "mean_difference": 5.15, "mean_absolute_difference_as_percent_of_the_mean_size": 13.6, "mean_absolute_difference_in_changes_between_members_as_percent_of_their_mean_size": null}, "ωB97M-V in C-PCM against ωB97M-V": {"on_each_member's_sign": {"agree": 2, "disagree": 0}, "on_each_pair's_order": {"agree": 0, "disagree": 0, "too_close_to_tell": 1}, "mean_difference": -1.35, "mean_absolute_difference_as_percent_of_the_mean_size": 4.6, "mean_absolute_difference_in_changes_between_members_as_percent_of_their_mean_size": null}}}]}